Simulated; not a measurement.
{"series": "Interstitials diffusing along the coincidence interface of Al-terminated θ-CuAl2(001) with N-terminated WC-type TaN(0001)", "what_changes": "the moving element", "about": "These values are gathered from the members' own records, and the series may have further members that aren't given here. A pair of members is compared in the methods that have both. The methods disagree on it if two put it in opposite orders, each by more than any stated margin, and it's otherwise too close to tell if one is within that margin. Signs are counted likewise. A percentage is null where the mean size is within the margin. Agreement between methods doesn't show that they're right.", "quantities": [{"quantity": "migration barrier in the easiest direction, in eV", "methods_and_checks": ["r²SCAN forms and saddles in the DFT code, from a learned potential's search, with the other methods as single points on those structures, scaled to their own lattices. They're at 0 K, with one defect in a small periodic cell. Each migration barrier counts from the lowest state in its own cell, so an interface that binds the mover can have a higher one than the crystal and still carry more. A migration barrier leaves out the cost of forming the defect. Antisites weren't sought beside a guest, while one of the host's own defects stands for any small group that was found with that atom less or more. Guests weren't tried inside the liner or cap. This sort missed its lab check, of activation energies along wires' interfaces. Differences between liners or caps were off by 0.39 eV, or 128% of their measured size. Real liners and caps are often amorphous, and ours are crystals. The clean interface already has Cu on or near sites of the crystal's Al (2.6 to 3.2 Å from the plane) and Al on a site of the crystal's Cu (3.6 Å from the plane). Sites here are named by their atoms in the clean cell. So a guest or vacancy in such an atom's place is really on the other sublattice, and its binding includes that antisite's removal, while the other element in its place restores the crystal's order."], "members": [{"member": "H as an interstitial", "r²SCAN": 0.89, "PBEsol": 0.74, "RPBE": 0.79}, {"member": "C as an interstitial", "note": "For C as an interstitial, at the interface: the host can rebuild around it into a structure that is 0.07 eV lower in r²SCAN, at the relaxations' settings. That was set aside, so its forms here are only metastable, and a route through rebuilt ones might have a lower top.", "r²SCAN": 1.44, "PBEsol": 1.34, "RPBE": 1.22}, {"member": "N as an interstitial", "r²SCAN": 1.8, "PBEsol": 1.71, "RPBE": 1.65}, {"member": "O as an interstitial", "r²SCAN": 2.3, "PBEsol": 2.1, "RPBE": 1.92}, {"member": "the Al interstitial", "note": "In the perfect crystal its lowest form is Al on Cu and what that has displaced, which in r²SCAN is 0.69 eV under the lowest listed one with no antisite. For the Al interstitial, at the interface: its route along [010] passes a form with an atom on another element's site, and such routes weren't sought systematically. For the Al interstitial, at the interface: its highest hop along [010] moves 3 atoms at once, by 7.7 Å in all, in a cell only 8.5 Å wide, so its barrier may depend on that width.", "r²SCAN": 1.72, "PBEsol": 1.55, "RPBE": 1.44}, {"member": "the Cu interstitial", "r²SCAN": 1.26, "PBEsol": 1.19, "RPBE": 1.08}], "agreement": {"margin": 0.05, "all methods": {"on_each_member's_sign": {"agree": 6, "disagree": 0}, "on_each_pair's_order": {"agree": 15, "disagree": 0}}, "PBEsol against r²SCAN": {"on_each_member's_sign": {"agree": 6, "disagree": 0}, "on_each_pair's_order": {"agree": 15, "disagree": 0}, "mean_difference": -0.13, "mean_absolute_difference_as_percent_of_the_mean_size": 8.3, "mean_absolute_difference_in_changes_between_members_as_percent_of_their_mean_size": 10.5}, "RPBE against r²SCAN": {"on_each_member's_sign": {"agree": 6, "disagree": 0}, "on_each_pair's_order": {"agree": 15, "disagree": 0}, "mean_difference": -0.218, "mean_absolute_difference_as_percent_of_the_mean_size": 13.9, "mean_absolute_difference_in_changes_between_members_as_percent_of_their_mean_size": 20.4}}}, {"quantity": "segregation energy of the lowest state, in eV (negative where it's bound)", "methods_and_checks": ["r²SCAN forms and saddles in the DFT code, from a learned potential's search, with the other methods as single points on those structures, scaled to their own lattices. They're at 0 K, with one defect in a small periodic cell. Each migration barrier counts from the lowest state in its own cell, so an interface that binds the mover can have a higher one than the crystal and still carry more. A migration barrier leaves out the cost of forming the defect. Antisites weren't sought beside a guest, while one of the host's own defects stands for any small group that was found with that atom less or more. Guests weren't tried inside the liner or cap. This sort missed its lab check, of activation energies along wires' interfaces. Differences between liners or caps were off by 0.39 eV, or 128% of their measured size. Real liners and caps are often amorphous, and ours are crystals. The clean interface already has Cu on or near sites of the crystal's Al (2.6 to 3.2 Å from the plane) and Al on a site of the crystal's Cu (3.6 Å from the plane). Sites here are named by their atoms in the clean cell. So a guest or vacancy in such an atom's place is really on the other sublattice, and its binding includes that antisite's removal, while the other element in its place restores the crystal's order."], "members": [{"member": "H as an interstitial", "r²SCAN": -0.54, "PBEsol": -0.52, "RPBE": -0.44}, {"member": "C as an interstitial", "note": "For C as an interstitial, at the interface: the host can rebuild around it into a structure that is 0.07 eV lower in r²SCAN, at the relaxations' settings. That was set aside, so its forms here are only metastable, and a route through rebuilt ones might have a lower top. ", "r²SCAN": -0.53, "PBEsol": -0.52, "RPBE": -0.47}, {"member": "N as an interstitial", "r²SCAN": -0.23, "PBEsol": -0.31, "RPBE": -0.32}, {"member": "O as an interstitial", "r²SCAN": -0.85, "PBEsol": -0.83, "RPBE": -0.77}, {"member": "the Al interstitial", "note": "In the perfect crystal its lowest form is Al on Cu and what that has displaced, which in r²SCAN is 0.69 eV under the lowest listed one with no antisite. For the Al interstitial, at the interface: its route along [010] passes a form with an atom on another element's site, and such routes weren't sought systematically. For the Al interstitial, at the interface: its highest hop along [010] moves 3 atoms at once, by 7.7 Å in all, in a cell only 8.5 Å wide, so its barrier may depend on that width. For the Al interstitial, in the perfect crystal: its lowest form has an atom on another element's site, and might come apart.", "r²SCAN": -1.66, "PBEsol": -1.82, "RPBE": -1.35}, {"member": "the Cu interstitial", "r²SCAN": -1.28, "PBEsol": -1.28, "RPBE": -1.14}], "agreement": {"margin": 0.05, "all methods": {"on_each_member's_sign": {"agree": 6, "disagree": 0}, "on_each_pair's_order": {"agree": 14, "disagree": 0, "too_close_to_tell": 1}}, "PBEsol against r²SCAN": {"on_each_member's_sign": {"agree": 6, "disagree": 0}, "on_each_pair's_order": {"agree": 14, "disagree": 0, "too_close_to_tell": 1}, "mean_difference": -0.0317, "mean_absolute_difference_as_percent_of_the_mean_size": 5.7, "mean_absolute_difference_in_changes_between_members_as_percent_of_their_mean_size": 12.5}, "RPBE against r²SCAN": {"on_each_member's_sign": {"agree": 6, "disagree": 0}, "on_each_pair's_order": {"agree": 14, "disagree": 0, "too_close_to_tell": 1}, "mean_difference": 0.1, "mean_absolute_difference_as_percent_of_the_mean_size": 15.3, "mean_absolute_difference_in_changes_between_members_as_percent_of_their_mean_size": 23.3}}}, {"quantity": "migration barrier in the easiest direction less the perfect crystal's, in eV", "methods_and_checks": ["r²SCAN forms and saddles in the DFT code, from a learned potential's search, with the other methods as single points on those structures, scaled to their own lattices. They're at 0 K, with one defect in a small periodic cell. Each migration barrier counts from the lowest state in its own cell, so an interface that binds the mover can have a higher one than the crystal and still carry more. A migration barrier leaves out the cost of forming the defect. Antisites weren't sought beside a guest, while one of the host's own defects stands for any small group that was found with that atom less or more. Guests weren't tried inside the liner or cap. This sort missed its lab check, of activation energies along wires' interfaces. Differences between liners or caps were off by 0.39 eV, or 128% of their measured size. Real liners and caps are often amorphous, and ours are crystals. The clean interface already has Cu on or near sites of the crystal's Al (2.6 to 3.2 Å from the plane) and Al on a site of the crystal's Cu (3.6 Å from the plane). Sites here are named by their atoms in the clean cell. So a guest or vacancy in such an atom's place is really on the other sublattice, and its binding includes that antisite's removal, while the other element in its place restores the crystal's order."], "members": [{"member": "H as an interstitial", "r²SCAN": 0.79, "PBEsol": 0.73, "RPBE": 0.67}, {"member": "C as an interstitial", "note": "For C as an interstitial, at the interface: the host can rebuild around it into a structure that is 0.07 eV lower in r²SCAN, at the relaxations' settings. That was set aside, so its forms here are only metastable, and a route through rebuilt ones might have a lower top. ", "r²SCAN": 0.59, "PBEsol": 0.62, "RPBE": 0.45}, {"member": "N as an interstitial", "r²SCAN": 0.03, "PBEsol": 0.16, "RPBE": 0.16}, {"member": "O as an interstitial", "r²SCAN": 0.94, "PBEsol": 0.92, "RPBE": 0.85}, {"member": "the Al interstitial", "note": "In the perfect crystal its lowest form is Al on Cu and what that has displaced, which in r²SCAN is 0.69 eV under the lowest listed one with no antisite. For the Al interstitial, at the interface: its route along [010] passes a form with an atom on another element's site, and such routes weren't sought systematically. For the Al interstitial, at the interface: its highest hop along [010] moves 3 atoms at once, by 7.7 Å in all, in a cell only 8.5 Å wide, so its barrier may depend on that width. For the Al interstitial, in the perfect crystal: its lowest form has an atom on another element's site, and might come apart.", "r²SCAN": 0.82, "PBEsol": 0.68, "RPBE": 0.72}, {"member": "the Cu interstitial", "r²SCAN": 0.52, "PBEsol": 0.51, "RPBE": 0.48}], "agreement": {"margin": 0.05, "all methods": {"on_each_member's_sign": {"agree": 5, "disagree": 0, "too_close_to_tell": 1}, "on_each_pair's_order": {"agree": 13, "disagree": 0, "too_close_to_tell": 2}}, "PBEsol against r²SCAN": {"on_each_member's_sign": {"agree": 5, "disagree": 0, "too_close_to_tell": 1}, "on_each_pair's_order": {"agree": 14, "disagree": 0, "too_close_to_tell": 1}, "mean_difference": -0.0117, "mean_absolute_difference_as_percent_of_the_mean_size": 10.6, "mean_absolute_difference_in_changes_between_members_as_percent_of_their_mean_size": 28.8}, "RPBE against r²SCAN": {"on_each_member's_sign": {"agree": 5, "disagree": 0, "too_close_to_tell": 1}, "on_each_pair's_order": {"agree": 13, "disagree": 0, "too_close_to_tell": 2}, "mean_difference": -0.06, "mean_absolute_difference_as_percent_of_the_mean_size": 16.8, "mean_absolute_difference_in_changes_between_members_as_percent_of_their_mean_size": 28.3}}}, {"quantity": "activation energy of that mover's dilute flux in the easiest direction less the perfect crystal's, in eV (with the segregation energy counted)", "methods_and_checks": ["r²SCAN forms and saddles in the DFT code, from a learned potential's search, with the other methods as single points on those structures, scaled to their own lattices. They're at 0 K, with one defect in a small periodic cell. Each migration barrier counts from the lowest state in its own cell, so an interface that binds the mover can have a higher one than the crystal and still carry more. A migration barrier leaves out the cost of forming the defect. Antisites weren't sought beside a guest, while one of the host's own defects stands for any small group that was found with that atom less or more. Guests weren't tried inside the liner or cap. This sort missed its lab check, of activation energies along wires' interfaces. Differences between liners or caps were off by 0.39 eV, or 128% of their measured size. Real liners and caps are often amorphous, and ours are crystals. The clean interface already has Cu on or near sites of the crystal's Al (2.6 to 3.2 Å from the plane) and Al on a site of the crystal's Cu (3.6 Å from the plane). Sites here are named by their atoms in the clean cell. So a guest or vacancy in such an atom's place is really on the other sublattice, and its binding includes that antisite's removal, while the other element in its place restores the crystal's order."], "members": [{"member": "H as an interstitial", "r²SCAN": 0.25, "PBEsol": 0.21, "RPBE": 0.23}, {"member": "C as an interstitial", "note": "For C as an interstitial, at the interface: the host can rebuild around it into a structure that is 0.07 eV lower in r²SCAN, at the relaxations' settings. That was set aside, so its forms here are only metastable, and a route through rebuilt ones might have a lower top. ", "r²SCAN": 0.06, "PBEsol": 0.1, "RPBE": -0.02}, {"member": "N as an interstitial", "r²SCAN": -0.2, "PBEsol": -0.15, "RPBE": -0.16}, {"member": "O as an interstitial", "r²SCAN": 0.09, "PBEsol": 0.09, "RPBE": 0.08}, {"member": "the Al interstitial", "note": "In the perfect crystal its lowest form is Al on Cu and what that has displaced, which in r²SCAN is 0.69 eV under the lowest listed one with no antisite. For the Al interstitial, at the interface: its route along [010] passes a form with an atom on another element's site, and such routes weren't sought systematically. For the Al interstitial, at the interface: its highest hop along [010] moves 3 atoms at once, by 7.7 Å in all, in a cell only 8.5 Å wide, so its barrier may depend on that width. For the Al interstitial, in the perfect crystal: its lowest form has an atom on another element's site, and might come apart.", "r²SCAN": -0.83, "PBEsol": -1.14, "RPBE": -0.63}, {"member": "the Cu interstitial", "r²SCAN": -0.76, "PBEsol": -0.77, "RPBE": -0.66}], "agreement": {"margin": 0.05, "all methods": {"on_each_member's_sign": {"agree": 5, "disagree": 0, "too_close_to_tell": 1}, "on_each_pair's_order": {"agree": 13, "disagree": 0, "too_close_to_tell": 2}}, "PBEsol against r²SCAN": {"on_each_member's_sign": {"agree": 6, "disagree": 0}, "on_each_pair's_order": {"agree": 14, "disagree": 0, "too_close_to_tell": 1}, "mean_difference": -0.045, "mean_absolute_difference_as_percent_of_the_mean_size": 20.5, "mean_absolute_difference_in_changes_between_members_as_percent_of_their_mean_size": 25.0}, "RPBE against r²SCAN": {"on_each_member's_sign": {"agree": 5, "disagree": 0, "too_close_to_tell": 1}, "on_each_pair's_order": {"agree": 13, "disagree": 0, "too_close_to_tell": 2}, "mean_difference": 0.0383, "mean_absolute_difference_as_percent_of_the_mean_size": 20.5, "mean_absolute_difference_in_changes_between_members_as_percent_of_their_mean_size": 22.0}}}]}